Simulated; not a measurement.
{"formula": "RaPbZrTiO6", "space_group": "P4mm", "property": "band gap", "method": {"name": "HSE06, without phonons or spin–orbit coupling, but for the values that name the coupling", "program": "dft", "known_error": "In our tests on 25 oxides of early transition metals to which it gave 2 to 4 eV, HSE06 missed the measured gap, mostly an edge of absorption, by 0.4 eV on average, and was usually too wide."}, "notes": ["The change that spin–orbit coupling makes to the gap is from HSE06 made self-consistent with it.", "The remaining notes are on the crystal's structure and ground state.", "Nearly all the compounds of Ra from which the hull is built are copies of like elements' compounds, so a missing competing phase is likelier than usual."], "values": {"band_gap_eV": 3.06, "gap_type": "indirect", "valence_top_at": "A", "conduction_bottom_at": "Γ", "least_direct_gap_eV": 3.73, "least_direct_gap_at": "Z", "band_gap_with_spin_orbit_eV": 3.03, "least_direct_gap_with_spin_orbit_eV": 3.62}, "structure": {"cell": {"a": 4.028, "c": 8.842}, "sites": [["Ra", "1a", 0, 0, 0], ["Pb", "1a", 0, 0, 0.4572], ["Zr", "1b", 0.5, 0.5, 0.7254], ["Ti", "1b", 0.5, 0.5, 0.2575], ["O", "1b", 0.5, 0.5, 0.0564], ["O", "1b", 0.5, 0.5, 0.5022], ["O", "2c", 0.5, 0, 0.2805], ["O", "2c", 0.5, 0, 0.7787]], "relaxed_in": "r²SCAN", "starting_structure": "a guess, made by putting other elements into another crystal's structure, with its cell estimated from like compounds, by learned potentials and a fit to DFT's volumes"}, "ground_state": {"method": "r²SCAN", "program": "dft", "energy_above_hull_meV_per_atom": 39, "band_gap_eV": 1.86, "band_gap_with_spin_orbit_eV": 1.82, "magnetic_order": "none"}, "run_times": {"this_property": ["HSE06 single point, 2 runs (10 atoms): 13 s (64 k-points) and 16 s (32 k-points) on 16 vCPUs (Intel Xeon).", "HSE06+SOC single point (10 atoms, 32 k-points): 5.6 min on 16 vCPUs (Intel Xeon).", "Together these used 97 vCPU-minutes."]}}